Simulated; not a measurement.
{"material": "amorphous Si₅₄La₄₆ oxynitride with 39% N", "family": "silicate, aluminate and oxynitride glasses", "design": {"Al": 0, "Mg": 0, "Sr": 0, "La": 46, "Y": 0, "Sc": 0, "Ta": 0, "Ti": 0, "nitrogen": 39}, "nominal_atomic_percent": {"Si": 21.76, "La": 18.54, "O": 36.41, "N": 23.28}, "method": "One small cell of this glass, which a learned potential quenched from the melt. r²SCAN in the DFT code relaxed the atoms without spin, in a cell whose volume the potential had set, and HSE06 was run on the result. A gap lies between a cell's highest filled and lowest empty levels at Γ, so tail and defect states count. The formation energy is from the elements' crystals and O₂ and N₂ molecules, with no correction. The quench is many orders of magnitude faster than any real melt's, and the glass has no hydrogen or pores, so a deposited film may be denser or lighter. This composition may crystallise, unmix or lose nitrogen when it is really melted.", "check_against_measurements": "None of these values has been checked against measurements.", "atoms_in_the_cell": {"La": 15, "N": 19, "O": 30, "Si": 18}, "shows_crystalline_order": false, "formation_energy_ev_per_atom": -2.566, "r2scan_gap_ev": 3.243, "hse06_gap_ev": 4.207, "relaxation": {"converged": true, "steps": 7, "energy_change_ev": -0.164, "largest_force_left_ev_per_angstrom": 0.033}, "structure_from_the_learned_potential": {"cubic_cell_side_angstrom": 10.548, "positions_angstrom": {"La": [[0.959, 4.469, 2.45], [1.385, 1.842, 5.275], [4.808, 7.77, 7.071], [0.148, 7.012, 9.635], [2.096, 8.42, 3.304], [7.69, 4.679, 1.243], [6.223, 8.433, 3.453], [5.617, 2.962, 6.331], [8.612, 10.432, 8.417], [4.702, 10.229, 0.199], [8.473, 6.719, 5.981], [8.848, 1.161, 1.313], [4.672, 3.536, 2.678], [4.228, 6.485, 0.803], [3.044, 3.472, 9.355]], "N": [[10.538, 10.465, 10.027], [2.685, 0.838, 9.067], [9.499, 4.107, 6.242], [3.664, 1.116, 6.351], [6.333, 3.802, 9.997], [7.859, 0.168, 3.415], [7.069, 5.011, 7.489], [10.267, 9.929, 2.233], [8.753, 8.12, 3.865], [0.368, 0.453, 7.336], [9.37, 4.614, 8.988], [8.811, 5.287, 3.691], [5.483, 1.436, 4.382], [1.419, 4.497, 4.962], [2.856, 0.264, 3.895], [5.028, 1.944, 8.565], [8.708, 6.881, 1.262], [1.373, 8.614, 5.815], [7.783, 2.348, 7.979]], "O": [[4.134, 8.494, 1.989], [7.664, 2.831, 4.766], [1.584, 3.788, 7.462], [4.233, 1.371, 1.642], [4.782, 9.811, 8.282], [2.974, 6.514, 5.943], [4.741, 9.36, 5.107], [10.078, 2.818, 3.77], [0.623, 2.403, 9.45], [3.0, 5.925, 3.314], [2.231, 2.529, 2.802], [9.763, 3.328, 0.879], [9.392, 8.806, 6.896], [5.779, 5.609, 2.165], [10.158, 10.376, 4.879], [6.702, 6.44, 10.015], [1.324, 8.283, 0.65], [2.201, 7.528, 8.282], [0.459, 6.215, 6.92], [7.02, 2.499, 2.343], [6.374, 7.327, 5.544], [3.411, 4.366, 0.916], [4.642, 5.618, 8.738], [8.51, 8.262, 9.475], [6.605, 8.723, 0.795], [1.029, 4.872, 10.388], [4.2, 4.306, 5.013], [0.384, 6.761, 2.84], [2.077, 0.105, 1.313], [7.049, 1.002, 10.196]], "Si": [[1.008, 0.814, 8.911], [7.658, 7.655, 0.171], [4.234, 0.363, 4.923], [3.972, 0.706, 7.966], [7.028, 1.598, 3.751], [0.712, 9.782, 0.875], [1.721, 7.307, 6.767], [6.216, 5.175, 8.971], [0.631, 4.601, 6.465], [0.133, 9.646, 6.29], [9.271, 9.744, 3.595], [10.416, 3.773, 9.955], [6.563, 2.287, 9.228], [8.439, 3.934, 7.737], [2.82, 1.056, 2.422], [9.304, 6.818, 2.894], [2.909, 5.276, 4.812], [9.037, 3.794, 4.545]]}}, "structure_relaxed_by_dft": {"cubic_cell_side_angstrom": 10.548, "positions_angstrom": {"La": [[0.91, 4.503, 2.472], [1.38, 1.837, 5.261], [4.797, 7.75, 7.041], [0.163, 6.99, 9.633], [2.142, 8.415, 3.36], [7.687, 4.665, 1.231], [6.201, 8.339, 3.423], [5.614, 2.909, 6.329], [8.608, 10.449, 8.425], [4.709, 10.249, 0.218], [8.505, 6.71, 5.985], [8.839, 1.166, 1.324], [4.656, 3.628, 2.666], [4.31, 6.548, 0.704], [3.074, 3.432, 9.378]], "N": [[10.532, 10.494, 10.049], [2.688, 0.808, 9.076], [9.5, 4.078, 6.249], [3.666, 1.053, 6.35], [6.303, 3.806, 9.981], [7.88, 0.191, 3.415], [7.102, 5.03, 7.484], [10.238, 9.928, 2.225], [8.738, 8.121, 3.87], [0.354, 0.468, 7.347], [9.38, 4.599, 8.996], [8.875, 5.276, 3.678], [5.477, 1.391, 4.39], [1.398, 4.498, 4.97], [2.84, 0.292, 3.878], [5.01, 1.921, 8.545], [8.741, 6.859, 1.263], [1.362, 8.62, 5.835], [7.754, 2.348, 7.979]], "O": [[4.141, 8.536, 1.987], [7.638, 2.845, 4.767], [1.618, 3.812, 7.469], [4.217, 1.421, 1.63], [4.775, 9.762, 8.291], [2.957, 6.527, 5.933], [4.667, 9.292, 5.049], [10.06, 2.792, 3.772], [0.655, 2.406, 9.445], [3.002, 5.898, 3.33], [2.209, 2.554, 2.77], [9.76, 3.328, 0.87], [9.369, 8.82, 6.89], [5.771, 5.737, 2.196], [10.172, 10.373, 4.883], [6.735, 6.408, 10.04], [1.325, 8.296, 0.647], [2.213, 7.516, 8.286], [0.452, 6.219, 6.923], [6.994, 2.514, 2.352], [6.4, 7.344, 5.556], [3.475, 4.458, 0.896], [4.691, 5.684, 8.707], [8.525, 8.235, 9.472], [6.588, 8.659, 0.792], [1.031, 4.859, 10.42], [4.174, 4.286, 5.031], [0.403, 6.809, 2.86], [2.077, 0.113, 1.311], [7.005, 0.988, 10.185]], "Si": [[1.006, 0.811, 8.921], [7.688, 7.639, 0.175], [4.215, 0.325, 4.912], [3.967, 0.666, 7.964], [7.012, 1.602, 3.75], [0.707, 9.787, 0.882], [1.714, 7.31, 6.776], [6.241, 5.176, 8.95], [0.625, 4.598, 6.48], [0.122, 9.655, 6.307], [9.267, 9.742, 3.608], [10.432, 3.762, 9.961], [6.535, 2.285, 9.229], [8.448, 3.927, 7.74], [2.806, 1.088, 2.404], [9.323, 6.832, 2.9], [2.894, 5.264, 4.829], [9.034, 3.781, 4.547]]}}, "run_times": ["a learned potential's quench at 7 K/ps in LAMMPS, 4 melts to a run, 4 runs (397 to 402 atoms): 4,176 to 4,392 s each on 4 vCPUs (AMD EPYC).", "a learned potential's quench of 6 small cells in LAMMPS (82 atoms): 192 s on 4 vCPUs (AMD EPYC).", "r²SCAN relaxation, 6 runs (79 to 82 atoms): 43 to 72 s each on 16 vCPUs (Intel Xeon).", "r²SCAN single point, 6 runs (79 to 82 atoms): 9 to 13 s each on 16 vCPUs (Intel Xeon).", "HSE06 single point, 6 runs (79 to 82 atoms): 23 to 42 s each on 16 vCPUs (Intel Xeon)."]}